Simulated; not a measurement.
{"series": "Adsorption of compounds of Al on fluorinated hexagonal La₂O₃(0001), with 15.0 F per nm²", "what_changes": "the ligands", "about": "These values are gathered from the members' own records, and the series may have further members that aren't given here. A pair of members is compared in the methods that have both. The methods disagree on it if two put it in opposite orders, each by more than any stated margin, and it's otherwise too close to tell if one is within that margin. Signs are counted likewise. A percentage is null where the mean size is within the margin. Agreement between methods doesn't show that they're right.", "quantities": [{"quantity": "adsorption energy, in eV", "methods_and_checks": ["Plane-wave PAW DFT, with one adsorbate in a periodic slab's cell. A learned potential proposed the poses, r²SCAN+rVV10 relaxed the best, and the other functionals took its lowest structure, which they relaxed again on metals and left as it was elsewhere, so another form may be lower in them. Each value is for the lowest structure found in which the adsorbate stays whole, counted from the clean slab and the free adsorbate, and is negative for binding. A member that reacted in every start, or in effect in its lowest structure, is missing. Reactions weren't searched for and no barrier was calculated, so a member with no remark on a lower product may be only metastable too. Members can also differ in their cell, as each one's coverage shows, and unlike surfaces in their slab's thickness and in how fully they're ended."], "members": [{"member": "AlCl3", "note": "0.8 per nm²; Cl bonded to the surface's La at 3.09 Å, with 5 La–O and 5 La–F bonds of the slab opened; counted from a metastable form of the clean slab; counted from the monomer, though its vapour can be largely dimers; its class is unchecked against measurements", "r²SCAN+rVV10": -2.59, "rev-vdW-DF2": -2.1, "RPBE-D3": -1.87, "HSE06-D3": -2.66, "ωB97M-V": -2.49}, {"member": "AlMe2Cl", "note": "0.8 per nm²; Cl bonded to the surface's La at 2.93 Å; counted from a metastable form of the clean slab; counted from the monomer, though its vapour can be largely dimers; its class is unchecked against measurements", "r²SCAN+rVV10": -1.76, "rev-vdW-DF2": -1.46, "RPBE-D3": -1.3, "HSE06-D3": -1.84, "ωB97M-V": -1.75}, {"member": "AlMe3", "note": "0.8 per nm²; C bonded to the surface's La at 2.88 Å; counted from a metastable form of the clean slab; counted from the monomer, though its vapour can be largely dimers; its class is unchecked against measurements", "r²SCAN+rVV10": -1.46, "rev-vdW-DF2": -1.14, "RPBE-D3": -0.99, "HSE06-D3": -1.51, "ωB97M-V": -1.43}], "agreement": {"margin": 0.05, "all methods": {"on_each_member's_sign": {"agree": 3, "disagree": 0}, "on_each_pair's_order": {"agree": 3, "disagree": 0}}, "rev-vdW-DF2 against r²SCAN+rVV10": {"on_each_member's_sign": {"agree": 3, "disagree": 0}, "on_each_pair's_order": {"agree": 3, "disagree": 0}, "mean_difference": 0.37, "mean_absolute_difference_as_percent_of_the_mean_size": 19.1, "mean_absolute_difference_in_changes_between_members_as_percent_of_their_mean_size": 16.8}, "RPBE-D3 against r²SCAN+rVV10": {"on_each_member's_sign": {"agree": 3, "disagree": 0}, "on_each_pair's_order": {"agree": 3, "disagree": 0}, "mean_difference": 0.55, "mean_absolute_difference_as_percent_of_the_mean_size": 28.4, "mean_absolute_difference_in_changes_between_members_as_percent_of_their_mean_size": 23.0}, "HSE06-D3 against r²SCAN+rVV10": {"on_each_member's_sign": {"agree": 3, "disagree": 0}, "on_each_pair's_order": {"agree": 3, "disagree": 0}, "mean_difference": -0.0667, "mean_absolute_difference_as_percent_of_the_mean_size": 3.4, "mean_absolute_difference_in_changes_between_members_as_percent_of_their_mean_size": 2.7}, "ωB97M-V against r²SCAN+rVV10": {"on_each_member's_sign": {"agree": 3, "disagree": 0}, "on_each_pair's_order": {"agree": 3, "disagree": 0}, "mean_difference": 0.0467, "mean_absolute_difference_as_percent_of_the_mean_size": 2.4, "mean_absolute_difference_in_changes_between_members_as_percent_of_their_mean_size": 8.0}}}]}